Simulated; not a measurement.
{"formula": "Fr2Gd4Cu4S9", "space_group": "C2/m", "property": "magnetic ordering temperature, exchange couplings and magnons", "method": {"name": "r²SCAN fit to collinear orders' energies, with a classical Monte Carlo", "program": "The DFT code and UppASD 6.0.2", "known_error": "Our tests had too few crystals with such spins to give its error."}, "notes": ["These values belong to the calculated collinear order, which may well not be the real one, and another order would have others.", "The couplings are from the energies of collinear orders, with the relaxed crystal held. 22 runs were made, in cells of up to 38 atoms. The k-meshes have 24 to 48 points.", "The model leaves out anisotropy, which can hold a collinear order against a small gain.", "The Curie–Weiss temperature is much rougher than an ordering temperature, and can have the wrong sign where couplings compete.", "A coupling's neighbours are the number of such pairs that an atom of its first site has, on average.", "With the same couplings, quantum spins S would have mean-field and Curie–Weiss temperatures (S + 1)/S times as large as these classical ones.", "The model leaves out the spins' dipolar energy, which matters where they order at a few kelvin.", "An element's sites are numbered as they come in the structure.", "The values leave out spin–orbit coupling.", "The remaining notes are on the crystal's structure and ground state.", "Nearly all the compounds of Fr from which the hull is built are copies of like elements' compounds, so a missing competing phase is likelier than usual.", "r²SCAN can choose the wrong magnetic order, or give one to a crystal that really has none."], "caution": "Some of these results are doubtful; see the notes after them.", "structure": {"cell": {"a": 14.146, "b": 4.007, "c": 16.566, "beta": 107.33}, "sites": [["Fr", "4i", 0.0302, 0, 0.766], ["Gd", "4i", 0.2273, 0, 0.5999], ["Gd", "4i", 0.3474, 0, 0.9467], ["Cu", "4i", 0.233, 0, 0.2096], ["Cu", "4i", 0.4291, 0, 0.5375], ["S", "2a", 0, 0, 0], ["S", "4i", 0.1438, 0, 0.4283], ["S", "4i", 0.2902, 0, 0.0932], ["S", "4i", 0.33, 0, 0.774], ["S", "4i", 0.3995, 0, 0.3882]], "relaxed_in": "r²SCAN", "starting_structure": "a guess, made by putting other elements into another crystal's structure, with its cell estimated from like compounds, by learned potentials and a fit to DFT's volumes"}, "values": {"neel_temperature_K": null, "mean_field_temperature_K": null, "curie_weiss_temperature_K": -16, "model_keeps_the_order": false, "magnon_bandwidth_meV": null, "mean_spins_with_what_they_induce_μB": {"Gd1": 7.0, "Gd2": 7.0}, "chief_couplings": [{"pair": "Gd1–Gd1", "distance_Å": 4.01, "neighbours": 2, "spins": "parallel", "J_meV": -0.59}, {"pair": "Gd1–Gd1", "distance_Å": 4.08, "neighbours": 2, "spins": "opposed", "J_meV": -0.97}, {"pair": "Gd1–Gd1", "distance_Å": 6.29, "neighbours": 1, "spins": "opposed", "J_meV": 0.02}, {"pair": "Gd1–Gd1", "distance_Å": 7.46, "neighbours": 2, "spins": "opposed", "J_meV": 0.02}, {"pair": "Gd2–Gd2", "distance_Å": 4.01, "neighbours": 2, "spins": "parallel", "J_meV": -0.24}, {"pair": "Gd2–Gd2", "distance_Å": 4.15, "neighbours": 1, "spins": "opposed", "J_meV": -0.24}, {"pair": "Gd2–Gd2", "distance_Å": 4.2, "neighbours": 2, "spins": "opposed", "J_meV": -1.06}, {"pair": "Gd2–Gd2", "distance_Å": 5.77, "neighbours": 2, "spins": "opposed", "J_meV": -0.56}, {"pair": "Gd1–Gd2", "distance_Å": 5.48, "neighbours": 1, "spins": "opposed", "J_meV": -0.42}, {"pair": "Gd1–Gd2", "distance_Å": 6.79, "neighbours": 2, "spins": "opposed", "J_meV": -0.04}]}, "ground_state": {"method": "r²SCAN", "program": "dft", "energy_above_hull_meV_per_atom": 6, "magnetic_order": "antiferromagnetic"}, "notes_on_the_results": {"notes": ["They are fitted to E = −Σ J e·e over pairs of unit vectors, so a positive J favours parallel spins. There are 14 couplings, out to 8.1 Å, which take in those of longer bonds. Of the couplings, 4 are too small to tell from none, and taken as none. The fit has no separate term for 4 bonds within that reach, the shortest at 6.98 Å, so their couplings are either missing or taken in by others. The model lacks a coupling between spins two steps apart along a row of neighbours, at 8.0 Å, which no order in a merely doubled cell can show. The fit misses the energies by 0.01 meV per spin, where those energies span 3.2 meV per spin.", "All of one atom's couplings add up to: Gd1 +1.20, Gd2 +3.50 meV. In such a sum each counts as positive where it favours this order. In the model, parallel spins lie 3.2 meV per spin above this order, with the structure held.", "Cooled in UppASD, the model ends in a spiral or canted state, 0.06 meV per spin below this order. That gain is 4.5% of the cooled state's energy. In that state the Gd1–Gd1 pairs at 4.01 Å that are parallel in this order have a mean cosine of −0.20, and the Gd1–Gd1 pairs at 4.08 Å that are opposed in this order have a mean cosine of −0.58.", "In a classical Monte Carlo (UppASD) the cooled state orders at 6.5 K, against 12 K in mean field. Since that state isn't the collinear order that was calculated, neither of its temperatures is given as a value.", "The remaining notes are on the crystal's structure and ground state.", "At its size, the gap in r²SCAN is typically 20 to 40% too narrow, by our tests, and can be under half the real one."]}, "run_times": {"this_property": ["r²SCAN single point, 22 runs (spin-polarised): from 70 s (19 atoms, 48 k-points) to 9.1 min (38 atoms, 24 k-points) on 16 vCPUs (Intel Xeon), summing to 77 min.", "UppASD, classical Heisenberg Monte Carlo temperature scan with the model's ground state (4 spins and 20 couplings per cell, supercells of some thousands of spins): 51 s on 16 vCPUs (AMD EPYC).", "Together these used 21 vCPU-hours."]}}